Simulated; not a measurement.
{"series": "Diffusion of Rh along the Σ5 (210)[001] symmetric tilt boundary of metals", "what_changes": "the host", "about": "These values are gathered from the members' own records, and the series may have further members that aren't given here. A pair of members is compared in the methods that have both. The methods disagree on it if two put it in opposite orders, each by more than any stated margin, and it's otherwise too close to tell if one is within that margin. Signs are counted likewise. A percentage is null where the mean size is within the margin. Agreement between methods doesn't show that they're right.", "quantities": [{"quantity": "activation energy in the easiest direction, in eV", "methods_and_checks": ["r²SCAN forms and saddles in the DFT code, from a learned potential's search, with the other methods as single points on those structures, scaled to their own lattices. They're at 0 K, with one defect in a small periodic cell. Each activation energy counts from the lowest state in its own cell, so a boundary that binds the mover can have a higher one than the crystal and still carry more. H, B, C, N and O were made to travel only as interstitials. This sort missed its lab check, of activation energies in metals. Differences between guests in one metal were off by 0.41 eV, or 148% of their measured size. Differences between metals' self-diffusion were off by 0.50 eV, or 54% of their measured size. Most guests' measurements are of the triple product, which includes segregation, and were compared with the route's top over the guest in the perfect crystal. The median of three of our higher-energy boundaries stood for a polycrystal. Each was taken in its easiest direction, though a real polycrystal needs the harder ones too."], "members": [{"member": "Cu (fcc)", "note": "For Rh in place of Cu, with one Cu vacancy, at the boundary: its highest hop along [001] moves 7 atoms at once, by 7.6 Å in all, in a cell only 8.8 Å wide, so its barrier may depend on that width.", "r²SCAN": 1.11, "PBEsol": 1.1, "RPBE": 0.89}, {"member": "Mo (bcc)", "note": "For Rh in place of Mo, with one Mo vacancy, at the boundary: in this narrow cell it can travel through its periodic image, by a closed row of displaced atoms or by leaving a part of itself behind, which is no lone defect's route. Such forms, and the hops whose proposed paths do so, were set aside. For Rh as an interstitial, or on a site beside an interstitial Mo atom, at the boundary: in this narrow cell it can travel through its periodic image, by a closed row of displaced atoms or by leaving a part of itself behind, which is no lone defect's route. Such forms, and the hops whose proposed paths do so, were set aside. ", "r²SCAN": 1.77, "PBEsol": 1.87, "RPBE": 1.69}, {"member": "Ir (fcc)", "r²SCAN": 2.89, "PBEsol": 3.01, "RPBE": 2.67}], "agreement": {"margin": 0.05, "all methods": {"on_each_member's_sign": {"agree": 3, "disagree": 0}, "on_each_pair's_order": {"agree": 3, "disagree": 0}}, "PBEsol against r²SCAN": {"on_each_member's_sign": {"agree": 3, "disagree": 0}, "on_each_pair's_order": {"agree": 3, "disagree": 0}, "mean_difference": 0.07, "mean_absolute_difference_as_percent_of_the_mean_size": 4.0, "mean_absolute_difference_in_changes_between_members_as_percent_of_their_mean_size": 7.3}, "RPBE against r²SCAN": {"on_each_member's_sign": {"agree": 3, "disagree": 0}, "on_each_pair's_order": {"agree": 3, "disagree": 0}, "mean_difference": -0.173, "mean_absolute_difference_as_percent_of_the_mean_size": 9.0, "mean_absolute_difference_in_changes_between_members_as_percent_of_their_mean_size": 7.9}}}, {"quantity": "segregation energy of the lowest state, in eV (negative where it's bound)", "methods_and_checks": ["r²SCAN forms and saddles in the DFT code, from a learned potential's search, with the other methods as single points on those structures, scaled to their own lattices. They're at 0 K, with one defect in a small periodic cell. Each activation energy counts from the lowest state in its own cell, so a boundary that binds the mover can have a higher one than the crystal and still carry more. H, B, C, N and O were made to travel only as interstitials. This sort missed its lab check, of activation energies in metals. Differences between guests in one metal were off by 0.41 eV, or 148% of their measured size. Differences between metals' self-diffusion were off by 0.50 eV, or 54% of their measured size. Most guests' measurements are of the triple product, which includes segregation, and were compared with the route's top over the guest in the perfect crystal. The median of three of our higher-energy boundaries stood for a polycrystal. Each was taken in its easiest direction, though a real polycrystal needs the harder ones too."], "members": [{"member": "Cu (fcc)", "note": "For Rh in place of Cu, with one Cu vacancy, at the boundary: its highest hop along [001] moves 7 atoms at once, by 7.6 Å in all, in a cell only 8.8 Å wide, so its barrier may depend on that width.", "r²SCAN": -0.15, "PBEsol": -0.13, "RPBE": -0.05}, {"member": "Mo (bcc)", "note": "For Rh in place of Mo, with one Mo vacancy, at the boundary: in this narrow cell it can travel through its periodic image, by a closed row of displaced atoms or by leaving a part of itself behind, which is no lone defect's route. Such forms, and the hops whose proposed paths do so, were set aside. For Rh as an interstitial, or on a site beside an interstitial Mo atom, at the boundary: in this narrow cell it can travel through its periodic image, by a closed row of displaced atoms or by leaving a part of itself behind, which is no lone defect's route. Such forms, and the hops whose proposed paths do so, were set aside. ", "r²SCAN": -1.18, "PBEsol": -1.12, "RPBE": -1.09}, {"member": "Ir (fcc)", "r²SCAN": -0.12, "PBEsol": -0.09, "RPBE": -0.14}], "agreement": {"margin": 0.05, "all methods": {"on_each_member's_sign": {"agree": 2, "disagree": 0, "too_close_to_tell": 1}, "on_each_pair's_order": {"agree": 2, "disagree": 0, "too_close_to_tell": 1}}, "PBEsol against r²SCAN": {"on_each_member's_sign": {"agree": 3, "disagree": 0}, "on_each_pair's_order": {"agree": 2, "disagree": 0, "too_close_to_tell": 1}, "mean_difference": 0.0367, "mean_absolute_difference_as_percent_of_the_mean_size": 7.6, "mean_absolute_difference_in_changes_between_members_as_percent_of_their_mean_size": 3.8}, "RPBE against r²SCAN": {"on_each_member's_sign": {"agree": 2, "disagree": 0, "too_close_to_tell": 1}, "on_each_pair's_order": {"agree": 2, "disagree": 0, "too_close_to_tell": 1}, "mean_difference": 0.0567, "mean_absolute_difference_as_percent_of_the_mean_size": 14.5, "mean_absolute_difference_in_changes_between_members_as_percent_of_their_mean_size": 11.3}}}, {"quantity": "activation energy in the easiest direction less the perfect crystal's, in eV", "methods_and_checks": ["r²SCAN forms and saddles in the DFT code, from a learned potential's search, with the other methods as single points on those structures, scaled to their own lattices. They're at 0 K, with one defect in a small periodic cell. Each activation energy counts from the lowest state in its own cell, so a boundary that binds the mover can have a higher one than the crystal and still carry more. H, B, C, N and O were made to travel only as interstitials. This sort missed its lab check, of activation energies in metals. Differences between guests in one metal were off by 0.41 eV, or 148% of their measured size. Differences between metals' self-diffusion were off by 0.50 eV, or 54% of their measured size. Most guests' measurements are of the triple product, which includes segregation, and were compared with the route's top over the guest in the perfect crystal. The median of three of our higher-energy boundaries stood for a polycrystal. Each was taken in its easiest direction, though a real polycrystal needs the harder ones too."], "members": [{"member": "Cu (fcc)", "note": "For Rh in place of Cu, with one Cu vacancy, at the boundary: its highest hop along [001] moves 7 atoms at once, by 7.6 Å in all, in a cell only 8.8 Å wide, so its barrier may depend on that width.", "r²SCAN": -1.27, "PBEsol": -1.4, "RPBE": -1.22}, {"member": "Mo (bcc)", "note": "For Rh in place of Mo, with one Mo vacancy, at the boundary: in this narrow cell it can travel through its periodic image, by a closed row of displaced atoms or by leaving a part of itself behind, which is no lone defect's route. Such forms, and the hops whose proposed paths do so, were set aside. For Rh as an interstitial, or on a site beside an interstitial Mo atom, at the boundary: in this narrow cell it can travel through its periodic image, by a closed row of displaced atoms or by leaving a part of itself behind, which is no lone defect's route. Such forms, and the hops whose proposed paths do so, were set aside. ", "r²SCAN": -2.11, "PBEsol": -1.83, "RPBE": -1.76}, {"member": "Ir (fcc)", "r²SCAN": -1.44, "PBEsol": -1.69, "RPBE": -1.39}], "agreement": {"margin": 0.05, "all methods": {"on_each_member's_sign": {"agree": 3, "disagree": 0}, "on_each_pair's_order": {"agree": 3, "disagree": 0}}, "PBEsol against r²SCAN": {"on_each_member's_sign": {"agree": 3, "disagree": 0}, "on_each_pair's_order": {"agree": 3, "disagree": 0}, "mean_difference": -0.0333, "mean_absolute_difference_as_percent_of_the_mean_size": 13.7, "mean_absolute_difference_in_changes_between_members_as_percent_of_their_mean_size": 63.1}, "RPBE against r²SCAN": {"on_each_member's_sign": {"agree": 3, "disagree": 0}, "on_each_pair's_order": {"agree": 3, "disagree": 0}, "mean_difference": 0.15, "mean_absolute_difference_as_percent_of_the_mean_size": 9.3, "mean_absolute_difference_in_changes_between_members_as_percent_of_their_mean_size": 35.7}}}, {"quantity": "activation energy of that mover's dilute flux in the easiest direction less the perfect crystal's, in eV (with the segregation energy counted)", "methods_and_checks": ["r²SCAN forms and saddles in the DFT code, from a learned potential's search, with the other methods as single points on those structures, scaled to their own lattices. They're at 0 K, with one defect in a small periodic cell. Each activation energy counts from the lowest state in its own cell, so a boundary that binds the mover can have a higher one than the crystal and still carry more. H, B, C, N and O were made to travel only as interstitials. This sort missed its lab check, of activation energies in metals. Differences between guests in one metal were off by 0.41 eV, or 148% of their measured size. Differences between metals' self-diffusion were off by 0.50 eV, or 54% of their measured size. Most guests' measurements are of the triple product, which includes segregation, and were compared with the route's top over the guest in the perfect crystal. The median of three of our higher-energy boundaries stood for a polycrystal. Each was taken in its easiest direction, though a real polycrystal needs the harder ones too."], "members": [{"member": "Cu (fcc)", "note": "For Rh in place of Cu, with one Cu vacancy, at the boundary: its highest hop along [001] moves 7 atoms at once, by 7.6 Å in all, in a cell only 8.8 Å wide, so its barrier may depend on that width.", "r²SCAN": -1.42, "PBEsol": -1.53, "RPBE": -1.27}, {"member": "Mo (bcc)", "note": "For Rh in place of Mo, with one Mo vacancy, at the boundary: in this narrow cell it can travel through its periodic image, by a closed row of displaced atoms or by leaving a part of itself behind, which is no lone defect's route. Such forms, and the hops whose proposed paths do so, were set aside. For Rh as an interstitial, or on a site beside an interstitial Mo atom, at the boundary: in this narrow cell it can travel through its periodic image, by a closed row of displaced atoms or by leaving a part of itself behind, which is no lone defect's route. Such forms, and the hops whose proposed paths do so, were set aside. ", "r²SCAN": -3.29, "PBEsol": -2.96, "RPBE": -2.86}, {"member": "Ir (fcc)", "r²SCAN": -1.56, "PBEsol": -1.79, "RPBE": -1.53}], "agreement": {"margin": 0.05, "all methods": {"on_each_member's_sign": {"agree": 3, "disagree": 0}, "on_each_pair's_order": {"agree": 3, "disagree": 0}}, "PBEsol against r²SCAN": {"on_each_member's_sign": {"agree": 3, "disagree": 0}, "on_each_pair's_order": {"agree": 3, "disagree": 0}, "mean_difference": -0.00333, "mean_absolute_difference_as_percent_of_the_mean_size": 10.7, "mean_absolute_difference_in_changes_between_members_as_percent_of_their_mean_size": 29.9}, "RPBE against r²SCAN": {"on_each_member's_sign": {"agree": 3, "disagree": 0}, "on_each_pair's_order": {"agree": 3, "disagree": 0}, "mean_difference": 0.203, "mean_absolute_difference_as_percent_of_the_mean_size": 9.7, "mean_absolute_difference_in_changes_between_members_as_percent_of_their_mean_size": 21.4}}}]}